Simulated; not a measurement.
{"formula": "Fr2RbAt3", "space_group": "P-3m1", "property": "relaxed structure and formation energy", "method": {"name": "r²SCAN+rVV10", "program": "our DFT code", "known_error": "On compounds with a large volume per atom in our tests, it missed measured formation enthalpies by 0.06 eV per atom and volumes by 1.7% on average."}, "notes": ["The values with spin–orbit coupling rest on a further run, with no atom moved. All the others leave it out. In our tests on six compounds, our DFT code and VASP differed by 0.01 eV per atom on average in the coupling's effect on the formation energy.", "The hull is built from a list of measured and predicted phases of these elements, in the same method. Most of those were relaxed by a learned potential and then loosely by DFT, which in a few left the potential's cell as it was.", "A label such as At1 counts that element's sites, in the structure's order.", "Our list of phases has no other structure of this formula, so none was compared.", "Nearly all the compounds of At and Fr from which the hull is built are copies of like elements' compounds, so a missing competing phase is likelier than usual.", "Spin–orbit coupling, left out unless a result names it, is strong in At. In our r²SCAN tests it raised four astatides' formation energies by 0.2 eV per At atom, lowered KAtF₄'s by as much, and narrowed the astatides' gaps by up to 0.9 eV.", "Astatine and francium have no stable isotopes, so this crystal is radioactive.", "The gap in r²SCAN+rVV10 is typically 20 to 30% too narrow, by our tests.", "With spin–orbit coupling a gap in r²SCAN+rVV10 is usually too narrow, so it needn't be nearer the real one than the gap without."], "values": {"formation_energy_eV_per_atom": -1.502, "energy_above_hull_meV_per_atom": 42, "band_gap_eV": 3.36, "gap_is_direct": true, "least_direct_gap_eV": 3.36, "density_g_per_cm3": 5.41, "volume_Å3_per_atom": 59.43, "magnetic_order": "none", "formation_energy_with_spin_orbit_eV_per_atom": -1.4, "band_gap_with_spin_orbit_eV": 2.53, "least_direct_gap_with_spin_orbit_eV": 2.53, "dimensions_of_bonding": 3, "is_polar": false, "nearest_neighbours_Å": {"Rb–At": 3.77, "Fr–At": 3.97}, "neighbours": {"Fr": "6 At (3 at 3.97 and 3 at 3.98 Å) [FrAt₆ octahedron]", "Rb": "6 At at 3.77 Å [RbAt₆ octahedron, angles 86 to 94°]", "At1": "6 Fr at 3.97 Å", "At2": "3 Rb at 3.77 Å and 3 Fr at 3.98 Å"}, "lowest_mixture_of_other_formulas": [{"formula": "FrAt", "space_group": "Pm-3m", "share_of_atoms": 0.667, "formation_energy_eV_per_atom": -1.557, "structure_is_by_analogy": true}, {"formula": "RbAt", "space_group": "Pm-3m", "share_of_atoms": 0.333, "formation_energy_eV_per_atom": -1.516, "structure_is_by_analogy": true}], "energy_above_that_mixture_meV_per_atom": 42}, "structure": {"cell": {"a": 5.5, "c": 13.609}, "sites": [["Fr", "2d", "1/3", "2/3", 0.3245], ["Rb", "1a", 0, 0, 0], ["At", "1b", 0, 0, 0.5], ["At", "2d", "1/3", "2/3", 0.8512]], "relaxed_in": "r²SCAN+rVV10", "before_relaxation": {"source": "a guess, made by putting other elements into another crystal's structure, with its cell estimated from like compounds, by learned potentials and a fit to DFT's volumes", "space_group": "P-3m1", "cell": {"a": 5.646, "c": 13.77}, "sites": [["Fr", "2d", "1/3", "2/3", 0.3274], ["Rb", "1a", 0, 0, 0], ["At", "1b", 0, 0, 0.5], ["At", "2d", "1/3", "2/3", 0.8507]]}}, "notes_on_the_results": {"notes": ["DFT reaches this structure both by itself and after a learned potential has taken the relaxation's first steps. No distortion of lower symmetry was looked for, except any that an order of spins or orbitals brings, so the crystal may be unstable against one.", "The formation energy is relative to bcc Fr (a calculated form, as the solid has never been made), bcc Rb and solid At₂ (a calculated form, as the solid has never been made).", "The relaxed crystal is itself among the listed phases, one built by analogy with a form of Cs₂RbI₃.", "No moments survive from a start with parallel spins.", "The band gap is direct, at Γ."]}, "run_times": {"relaxation_and_ground_state": ["The learned potential PET-MAD, first guess at the structure, which DFT may not use (6 atoms): 9 s on 4 vCPUs (AMD EPYC).", "Our DFT code, r²SCAN+rVV10 single point, 3 runs (6 atoms, 36 k-points): from 25 s to 71 s (spin-polarised) on 4 vCPUs (Intel Xeon), summing to 2.6 min.", "Our DFT code, r²SCAN+rVV10 relaxation, unconverged (6 atoms, 36 k-points, 31 steps): 8.7 min on 4 vCPUs (Intel Xeon).", "Our DFT code, r²SCAN+rVV10 relaxation, 2 runs (6 atoms, 36 k-points): 33 s (2 steps) and 79 s (5 steps) on 4 vCPUs (Intel Xeon).", "Our DFT code, r²SCAN+rVV10 relaxation (6 atoms, 144 k-points, 18 steps): 2.7 min on 16 vCPUs (Intel Xeon).", "Our DFT code, r²SCAN+rVV10 single point with band energies, 2 runs (6 atoms, 36 k-points): 27 s (bands at 3 k-points) and 41 s (bands at 33 k-points) on 4 vCPUs (Intel Xeon).", "Our DFT code, r²SCAN+rVV10+SOC single point with band energies, 2 runs (6 atoms, 36 k-points): 59 s (bands at 6 k-points) and 2.8 min (with a search for the band edges over many further k-points) on 16 vCPUs (Intel Xeon).", "Together these used 2.7 vCPU-hours."]}}